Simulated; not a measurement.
{"material": "Pnma YF₃(010) on F-43m GaSb(110)", "family": "junctions of semiconductors and insulators", "design": {"substrate": "GaSb", "film": "YF3", "fit": 1}, "method": "One abrupt interface between two stoichiometric slabs in vacuum, at 0 K, with the film strained to the substrate. Indices are on the axes of each space group's standard setting. Each crystal was relaxed beforehand in r²SCAN+rVV10 in VASP. The learned potential PET-MAD ranked its faces and endings, and with D3 chose the arrangement, and but for magnetic metals and some other magnets set the film's thinning and inner displacements and each slab's far face, which DFT holds as they are. r²SCAN+rVV10 in our DFT code (PAW, 480 eV, dipole correction) relaxed up to 6 Å on each side of the interface, and the same atoms of each slab alone, for up to three pairs of endings. The values are those of the pair with the highest work of separation less the cost of its two cuts, which is the potential's less what the bare slabs gain in DFT. Band edges are those of the unstrained bulk crystals in HSE06, plus any spin–orbit shift from r²SCAN in VASP, lined up by the atoms' potentials in each slab's middle, and followed to the interface along any field there.", "check_against_measurements": {"summary": "The valence offsets were compared with published measurements on 103 pairs, whatever face was measured, and the conduction offsets on 40, many of them derived from measured gaps. They were 0.91 and 0.93 eV off (root mean square). Half of the valence offsets were within 0.38 eV, but 19 missed by over 1 eV, and the worst by 3.9 eV. Sorted afterwards, those with a face that is said to be made neutral by a partly filled plane, or with a warning of a field, did no better than predicting no change, and those with a gap of over 6 eV were about 1.2 eV off. The work and the dipole are unchecked. About a fifth of the library was added after this comparison: most of its magnets, ordered alloys and semimetals, every crystal of over 24 atoms, and those with Pr, Nd or a noble gas.", "properties": {"valence offset": {"bar": "missed, with a mean error in a change of 0.92 eV, against a bar of 0.35 and 1.76 for predicting no change", "least_change_taken_as_resolved": "0.95 eV"}, "conduction offset": {"bar": "missed, with a mean error in a change of 0.70 eV, against a bar of 0.35 and 1.42 for predicting no change", "least_change_taken_as_resolved": "0.95 eV"}}}, "known_limit": "Our DFT code often warns that a k-mesh, which is shifted off Γ, lacks the crystal's symmetry. For 107 bulk crystals with that warning, the HSE06 gaps were within 0.1 eV of VASP's. Its effect on the slabs is untested.", "warnings": ["Nothing tests how far the two crystals would react in time, or whether this interface could be grown. Other faces, endings or oxygen contents can give very different values."], "substrate": {"formula": "GaSb", "space_group": "F-43m", "lattice_lengths_A": [6.11, 6.11, 6.11], "face": "(110)", "cells_in_the_ending": 1, "outer_planes_before_relaxing": "GaSb, GaSb at 2.2 Å", "on_the_relaxed_bare_face": "each element's outermost atom lies at a depth of 0.0 Å for Sb and 0.8 Å for Ga", "hse06_gap_eV": 0.61, "r2scan_rvv10_gap_without_spin_orbit_coupling_eV": 0.49, "spin_orbit_coupling_included": true, "bare_ionisation_energy_eV": 4.57, "bare_electron_affinity_eV": 3.95}, "film": {"formula": "YF3", "space_group": "Pnma", "lattice_lengths_A": [6.37, 6.835, 4.34], "face": "(010)", "cells_in_the_ending": 1, "outer_planes_before_relaxing": "F₂, Y₂F₂ at 1.3 Å, F₂ at 2.6 Å", "on_the_relaxed_bare_face": "each element's outermost atom lies at a depth of 0.0 Å for F and 1.3 Å for Y", "note": "The lattice lengths are the unstrained crystal's, and the bare levels the strained film's.", "hse06_gap_eV": 10.31, "r2scan_rvv10_gap_without_spin_orbit_coupling_eV": 8.72, "spin_orbit_coupling_included": true, "bare_ionisation_energy_eV": 10.93, "bare_electron_affinity_eV": 0.62}, "fit": "1 cell of YF₃(010) on 1 of GaSb(110), with [001] along [1-10], in 26.4 Å² and 70 atoms; the film is strained by −0.4% and −4.1% in the plane and +2.0% along its normal", "values": {"valence_offset_eV": -6.25, "conduction_offset_eV": 3.45, "work_of_separation_J_per_m2": 0.28, "shortest_distance_across_A": 2.93, "interface_dipole_eV": 0.11, "alignment": "straddling (type I), with the lower conduction edge in GaSb and the higher valence edge in GaSb"}, "standard_errors": {}, "definitions": {"valence_offset_eV": "The film's valence edge less the substrate's.", "conduction_offset_eV": "The film's conduction edge less the substrate's.", "work_of_separation_J_per_m2": "The energy to part the interface into two relaxed slabs, with the film still strained.", "shortest_distance_across_A": "The shortest distance between an atom of the substrate and one of the film.", "interface_dipole_eV": "How far joining raises the film's levels against the substrate's, from where a common vacuum level puts them."}, "search": ["the learned potential PET-MAD, with D3's dispersion, relaxed 32 placings, and has a work of separation of 0.29 J/m² for this one", "GaSb ends, before relaxing and in one cell of its face, in GaSb, GaSb at 2.2 Å", "YF₃ ends, before relaxing and in one cell of its face, in F₂, Y₂F₂ at 1.3 Å, F₂ at 2.6 Å"], "other_endings": [], "bonding": "shortest distance across 2.93 Å (F–Ga, the film's atom first); contacts within 1.17 times their covalent radii and 0.7 Å of both atoms' shortest: Y–Sb 3.8 per nm² at 3.61 Å", "structure": {"cell_A": [[4.32, 0.0, 0.0], [0.0, 6.11, 0.0], [0.0, 0.0, 57.6]], "symbols": "Ga Sb Ga Sb Ga Sb Ga Sb Ga Sb Ga Sb Ga Sb Ga Sb Ga Sb Ga Sb Ga Sb F F Y Y F F F F F F Y Y F F F F F F Y Y F F F F F F Y Y F F F F F F Y Y F F F F F F Y Y F F F F", "substrate_atoms": 22, "positions_from_the_learned_potential_A": [[4.31, 0.46, 7.41], [2.15, 1.74, 6.63], [2.16, 3.03, 8.97], [0.0, 4.57, 9.09], [0.0, 0.01, 11.24], [2.16, 1.55, 11.2], [2.16, 3.05, 13.38], [0.0, 4.58, 13.38], [0.0, 0.0, 15.54], [2.16, 1.53, 15.54], [2.16, 3.05, 17.7], [0.0, 4.58, 17.7], [0.0, 0.0, 19.86], [2.16, 1.53, 19.86], [2.16, 3.05, 22.02], [0.0, 4.58, 22.02], [0.0, 0.01, 24.17], [2.16, 1.54, 24.19], [2.16, 3.02, 26.43], [0.01, 4.54, 26.3], [4.32, 0.39, 28.02], [2.16, 1.68, 28.7], [1.4, 4.89, 50.97], [2.4, 1.84, 50.97], [2.66, 0.08, 49.67], [1.13, 3.13, 49.67], [3.41, 4.03, 49.72], [0.39, 0.98, 49.72], [2.42, 1.88, 48.33], [1.38, 4.94, 48.33], [3.52, 5.95, 47.48], [0.28, 2.89, 47.49], [3.23, 1.65, 46.17], [0.57, 4.7, 46.17], [2.61, 3.8, 46.16], [1.19, 0.74, 46.16], [0.29, 2.89, 44.86], [3.51, 5.94, 44.86], [1.35, 4.93, 43.98], [2.45, 1.88, 43.98], [2.73, 0.05, 42.67], [1.07, 3.11, 42.67], [3.35, 4.02, 42.67], [0.45, 0.96, 42.67], [2.45, 1.88, 41.37], [1.35, 4.93, 41.37], [3.51, 5.94, 40.49], [0.29, 2.88, 40.49], [3.23, 1.65, 39.19], [0.57, 4.71, 39.19], [2.61, 3.8, 39.19], [1.19, 0.75, 39.19], [0.29, 2.89, 37.88], [3.51, 5.94, 37.88], [1.35, 4.93, 37.0], [2.45, 1.88, 37.0], [2.72, 0.06, 35.71], [1.07, 3.11, 35.71], [3.35, 4.02, 35.69], [0.45, 0.96, 35.69], [2.43, 1.87, 34.37], [1.34, 4.92, 34.38], [3.52, 5.96, 33.51], [0.26, 2.86, 33.52], [3.28, 1.64, 32.17], [0.51, 4.69, 32.24], [2.55, 3.81, 32.16], [1.25, 0.73, 32.12], [0.24, 2.97, 30.9], [3.62, 5.95, 30.85]], "relaxed_positions_A": [[4.31, 0.46, 7.41], [2.15, 1.74, 6.63], [2.16, 3.03, 8.97], [0.0, 4.57, 9.09], [0.0, 0.01, 11.24], [2.16, 1.55, 11.2], [2.16, 3.05, 13.38], [0.0, 4.58, 13.38], [0.0, 0.0, 15.54], [2.16, 1.53, 15.54], [2.16, 3.05, 17.7], [0.0, 4.58, 17.7], [0.0, 0.0, 19.86], [2.16, 1.53, 19.86], [2.16, 3.05, 22.02], [0.0, 4.58, 22.02], [-0.0, 0.01, 24.17], [2.16, 1.54, 24.2], [2.15, 3.03, 26.41], [-0.0, 4.56, 26.32], [4.3, 0.4, 28.06], [2.16, 1.72, 28.71], [1.4, 4.89, 50.95], [2.41, 1.84, 50.95], [2.67, 0.08, 49.65], [1.14, 3.14, 49.65], [3.42, 4.03, 49.7], [0.39, 0.98, 49.7], [2.43, 1.88, 48.31], [1.38, 4.94, 48.31], [3.52, 5.95, 47.46], [0.29, 2.89, 47.46], [3.24, 1.65, 46.14], [0.57, 4.71, 46.15], [2.61, 3.8, 46.13], [1.19, 0.75, 46.14], [0.3, 2.89, 44.83], [3.51, 5.94, 44.83], [1.35, 4.94, 43.95], [2.46, 1.88, 43.95], [2.73, 0.06, 42.65], [1.07, 3.11, 42.65], [3.35, 4.02, 42.65], [0.45, 0.96, 42.65], [2.46, 1.88, 41.34], [1.35, 4.94, 41.34], [3.51, 5.94, 40.47], [0.3, 2.89, 40.47], [3.24, 1.66, 39.16], [0.57, 4.71, 39.16], [2.61, 3.8, 39.16], [1.19, 0.75, 39.16], [0.3, 2.89, 37.86], [3.51, 5.94, 37.86], [1.35, 4.94, 36.98], [2.46, 1.88, 36.98], [2.72, 0.07, 35.68], [1.08, 3.11, 35.68], [3.35, 4.02, 35.67], [0.45, 0.96, 35.69], [2.43, 1.87, 34.35], [1.35, 4.93, 34.37], [3.52, 5.95, 33.5], [0.26, 2.86, 33.52], [3.28, 1.63, 32.14], [0.52, 4.68, 32.23], [2.56, 3.79, 32.17], [1.26, 0.72, 32.13], [0.25, 2.96, 30.92], [3.63, 5.93, 30.85]], "largest_force_eV_per_A": 0.065}, "notes_on_the_results": {"warnings": ["In the slab of YF₃, the elements' potentials have shifted from the bulk's by amounts that differ by 0.31 eV, and their mean places its edges."]}, "run_times": ["structure search with the learned potential PET-MAD and D3 (70 atoms): 161 s on 16 vCPUs (AMD EPYC).", "r²SCAN+rVV10 potentials and edges of a bulk crystal in our DFT code, 2 runs (2 to 16 atoms): 4 to 5 s each on 16 vCPUs (AMD EPYC).", "HSE06 band edges of a bulk crystal in our DFT code, 2 runs (2 to 16 atoms): 8 to 9 s each on 16 vCPUs (AMD EPYC, Intel Xeon).", "r²SCAN+rVV10 relaxation of a slab in our DFT code, 3 runs (22 to 70 atoms): 17 to 205 s each on 16 vCPUs (AMD EPYC).", "r²SCAN+rVV10 single point of a slab in our DFT code, 3 runs (22 to 70 atoms): 24 to 62 s each on 16 vCPUs (AMD EPYC, Intel Xeon)."]}